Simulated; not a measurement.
{"formula": "Ra4Ni3CoS8", "space_group": "Amm2", "property": "magnetic ground state among collinear orders", "method": {"name": "r²SCAN", "program": "dft", "known_error": "On metals of V to Ni other than oxides and halides in our tests, it told rightly whether a magnet has a net moment or is an antiferromagnet in 82 of 96, made strong magnets' net moments 14% too large on average, and gave moments to 13 of 22 that have no magnetic order."}, "notes": ["The moments are spins alone, and a site's is that within a sphere whose radius is about 0.4 of its atom's shortest bond.", "A label such as Ni1 counts that element's sites, in the structure's order.", "The values with spin–orbit coupling rest on a further run, with no atom moved and the spins started along c. All the others leave it out.", "Nearly all the compounds of Ra from which the hull is built are copies of like elements' compounds, so a missing competing phase is likelier than usual.", "Plain r²SCAN's moments in the antiferromagnetic metals that we tested were about right where the measured ones are large, but 1 to 2 μB too high where those are about 2 μB or less. Plain r²SCAN also gives moments, small or large, to many metals that have no magnetic order.", "Without a U, r²SCAN can turn an insulating sulfide or selenide with moments into a metal, as r²SCAN did GaV₄S₈ in our tests, though most such metals had no gap in HSE06 either."], "caution": "Some of these results are doubtful; see the notes after them.", "structure": {"cell": {"a": 4.609, "b": 9.21, "c": 18.061}, "sites": [["Ra", "2a", 0, 0, 0], ["Ra", "2a", 0, 0, 0.4992], ["Ra", "4e", 0.5, 0.2476, 0.1971], ["Ni", "2a", 0, 0, 0.3087], ["Ni", "4e", 0.5, 0.2491, 0.3897], ["Co", "2a", 0, 0, 0.8059], ["S", "2a", 0, 0, 0.1801], ["S", "2a", 0, 0, 0.6792], ["S", "2b", 0.5, 0, 0.3483], ["S", "2b", 0.5, 0, 0.8507], ["S", "4d", 0, 0.25, 0.3497], ["S", "4e", 0.5, 0.2496, 0.5181]], "relaxed_in": "r²SCAN", "starting_structure": "a guess, made by putting other elements into another crystal's structure, with its cell estimated from like compounds, by learned potentials and a fit to DFT's volumes"}, "values": {"magnetic_order": "antiferromagnetic", "kind_of_order_is_decided_in_this_method": true, "net_moment_μB_per_formula_unit": 0.0, "site_moments_μB": {"Ni1": [1.25, -1.25], "Ni2": [1.27, -1.27], "Co": [2.27, -2.27], "S1": [0.05, -0.05], "S2": [0.07, -0.07], "S6": [0.06, -0.06]}, "with_spin_orbit": {"sizes_of_spin_moments_μB": {"Ni": 1.26, "Co": 2.26}}, "without_it_on_the_same_k_points": {"sizes_of_spin_moments_μB": {"Ni": 1.26, "Co": 2.27}}, "list_of_orders": [{"order": "the ground state's order (spins opposed in half of the Ni1–Ni2 pairs at 3.54 Å, all of the Ni1–Ni1 pairs at 4.54 Å, all of the Ni2–Ni2 pairs at 4.54 Å, all of the Co–Co pairs at 4.54 Å, all of the Ni2–Ni2 pairs at 4.61 Å and all of the Co–Ni1 pairs at 4.65 Å)", "energy_meV_per_magnetic_atom": -82}, {"order": "spins opposed in half of the Ni1–Ni2 pairs at 3.54 Å, all of the Ni1–Ni1 pairs at 4.54 Å, all of the Ni2–Ni2 pairs at 4.54 Å, all of the Co–Co pairs at 4.54 Å, none of the Ni2–Ni2 pairs at 4.61 Å and half of the Co–Ni1 pairs at 4.65 Å", "energy_meV_per_magnetic_atom": -64}, {"order": "spins opposed in half of the Ni1–Ni2 pairs at 3.54 Å, all of the Ni1–Ni1 pairs at 4.54 Å, all of the Ni2–Ni2 pairs at 4.54 Å, all of the Co–Co pairs at 4.54 Å, all of the Ni2–Ni2 pairs at 4.61 Å and none of the Co–Ni1 pairs at 4.65 Å", "energy_meV_per_magnetic_atom": -63}, {"order": "Co opposed to Ni (spins opposed in none of the Ni1–Ni2 pairs at 3.54 Å, none of the Ni1–Ni1 pairs at 4.54 Å, none of the Ni2–Ni2 pairs at 4.54 Å, none of the Co–Co pairs at 4.54 Å, none of the Ni2–Ni2 pairs at 4.61 Å and all of the Co–Ni1 pairs at 4.65 Å)", "energy_meV_per_magnetic_atom": -21}, {"order": "parallel spins", "energy_meV_per_magnetic_atom": 0}]}, "ground_state": {"method": "r²SCAN", "program": "dft", "energy_above_hull_meV_per_atom": 22}, "notes_on_the_results": {"notes": ["By their coarse meshes of k-points, the list's energies can be several meV off.", "Spins are opposed in half of the Ni1–Ni2 pairs at 3.57 Å and in half of the Co–Ni2 pairs at 3.60 Å. The pairs that S bridges at over 140° are Ni–S–Ni at 4.59 Å (144°) and 4.61 Å (145 to 146°), all opposed; Co–S–Ni at 4.61 Å (143°), all opposed; and Co–S–Co at 4.61 Å (141°), all opposed.", "This is the lowest state found from 18 collinear starts. The list's distances and energies, per Ni or Co atom, are from rougher runs with fewer k-points, on the structure relaxed from parallel spins. With the two compared states relaxed and with the full k-points, this state lies 92 meV per Ni or Co atom below parallel spins. The list leaves out further states, from −62 up.", "In its magnetic order, a distortion shifts atoms by up to 0.01 Å, which is averaged out in the structure that is given."]}}